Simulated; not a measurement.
{"subject": "A substitution in water: the Ge–O bond of Ge(SiH₃)₃–OH, attacked in water by H₃O⁺ (hydrolysis), with 3 further water molecules", "context": "The cluster is a free molecule that stands for one site of SiGe, with no lattice to hold it. The etchant is met in acid baths. Clusters and etchants are crossed systematically, so this needn't be a workable etch, and one step's rate isn't a film's etch rate.", "cluster_smiles": "[SiH3][Ge:1]([SiH3])([SiH3])[OH:2]", "etchant_smiles": "[OH3+:3]", "numbered_atoms": "1 is the centre, 2 leaves it, and 3 or an atom like it attacks. Protons on N, O, S and halogens are free to move, so the names are of the starting forms.", "total_charge": 1, "method": {"search": "A learned potential (OrbMol-v2), with a correction for the solvent that we fitted to DFT, searched at random for the complexes, intermediates and saddles, with protons passing directly or by way of the other molecules. It kept only paths on which the named etchant breaks the named bond, though a water may bind the centre too, and which leave the cluster's other bonds whole. So an attack by another of the molecules, on another bond or on a capping group may be faster. Most of that search ran on a quicker network that we taught to copy the potential, which then refined the lowest. All structures are closed shells, so no path by way of radicals, or of the solid's own electrons and holes, was searched.", "structures_and_vibrations": "B3LYP-D4 in PySCF, in a C-PCM continuum of water with SMD's radii (but at least 2 Å for metals), then converged the lowest candidates, followed each saddle downhill to both its ends by relaxations in short steps, and gave the vibrations, by differences of its forces. Its basis is def2-SVP on H to F, and def2-TZVP on heavier atoms without the main groups' f functions, with diffuse functions on N, chalcogens and halogens. Every structure, vibration and energy here is from DFT or beyond. ", "energies": "Final energies are single points by PySCF, in the def2-TZVPD basis with density fitting, in SMD's continuum of water at 25 °C, with SMD18's radii for Br and I and at least 2 Å for each metal. Elements past Kr have def2's scalar-relativistic core potentials, and there is no other relativity, no spin–orbit coupling and no counterpoise correction. The second continuum is C-PCM, with 1.2 times the van der Waals radii (1.32 Å for H, and at least 2.4 Å for metals) and no surface tensions. The values in a vacuum are on the same structures. There most ions with two or more negative charges don't bind their last electrons, which only the basis holds in.", "charges_and_bond_orders": "Charges, Wiberg's bond orders (both in intrinsic atomic orbitals) and frontier levels are ωB97M-V's in SMD. Atoms are numbered by their lines in that point's own structure, and angles are in degrees.", "free_energies": "A free energy adds to each method's energy the zero-point and thermal terms of a rigid rotor and harmonic oscillator, with Grimme's free-rotor entropy for soft modes, at 1 mol/L. Each state is the lowest arrangement that was found for it, with no symmetry number or entropy of conformers, so values are for one bond. Changes of conformer and of hydrogen bonds, the moves of protons away from an intermediate's centre or within the reactants' and products' complexes, and a metal's uptake of water are all taken to be fast.", "barriers_and_rates": "The barrier is the largest rise in free energy along the path, from the separate reactants, their complex, or any intermediate that is reached before that rise's top. B3LYP-D4, with estimated thermal terms, judges which minima off the path are so reached. But where such a minimum seemed deep enough to raise the barrier, and its way in lay within about 30 kJ/mol of that top, ωB97M-V at 25 °C settles it for all methods. Every method's barrier is along the path that is lowest by ωB97M-V, which needn't be its own lowest. Rates are Eyring's, with no tunnelling or recrossing. The continuum is that of pure water at 25 °C at every temperature, which is a rough stand-in for a hot or concentrated bath, and its own entropy is counted in the energy. Bringing molecules together costs a gas's entropy here, so a barrier from the separate reactants probably grows too fast with temperature, by roughly 15 kJ/mol in 100 K, and these rates give no reliable activation energy."}, "known_errors": "These calculations missed their check against measurements, in every method. On 31 measured rates of molecules in water, ωB97M-V's barriers are 13 kJ/mol (17%) off on average, which is over a hundredfold in rate. It orders 49 of 53 clearly different pairs of molecules' rates rightly, but its differences are about as far off as the measured ones are large. Against 19 etch rates of Si, Ge and their compounds, each taken as one site's barrier, it's 27 kJ/mol (30%) off, and orders only 16 of 21 clear pairs rightly, so it doesn't predict selectivities. Its 22 activation energies are 30 kJ/mol (51%) too low on average. No molecule tested an oxidation, fluoride's attack on Si, or any bond of Si or Ge but Si–O, and nothing tested HfO₂, ZrO₂, a low-k film or any III–V compound but AlN. Water's own path also runs in such a bath, so a barrier above water's doesn't mean that this etchant slows the step. In our own tests, three new searches in place of the one, with an earlier and less thorough way of following them up, moved 102 barriers by 4 kJ/mol (6%) on average, 13 of them by over 10, and by at most 26. Converging and vibrating the structures again in a triple-zeta basis on every atom moved 21 smaller cases' barriers by 1.2 kJ/mol (1.4%) on average, and by at most 4. The forces leave out the grid's response. Adding it, on a finer grid, moved 34 structures' free energies by 0.3 kJ/mol on average (0.4% of a typical barrier), and by at most 3.", "separate_reactants": {"about": "The zero of every level is the cluster alone at 1 mol/L, and the etchant together with its waters at 1 mol/L, each in the continuum.", "cluster": {"centre": "Ge2", "centre's_charge": 0.33, "centre's_neighbours": [{"atoms": "Ge2–O1", "group": "OH, which leaves", "length_ang": 1.852, "bond_order": 0.73, "charge": -0.89, "hydrogen_bonds_accepted": 0}, {"atoms": "Ge2–Si3", "group": "SiH₃", "length_ang": 2.396, "bond_order": 0.97, "charge": 0.44, "angle_from_the_leaving_atom": 102}, {"atoms": "Ge2–Si4", "group": "SiH₃", "length_ang": 2.404, "bond_order": 0.96, "charge": 0.42, "angle_from_the_leaving_atom": 107}, {"atoms": "Ge2–Si5", "group": "SiH₃", "length_ang": 2.404, "bond_order": 0.96, "charge": 0.42, "angle_from_the_leaving_atom": 107}], "highest_filled_eV": -9.252, "lowest_empty_eV": 0.746}, "etchant_with_its_waters": {"molecules": "H₃O⁺ + 3 H₂O", "highest_filled_eV": -12.24, "imaginary_modes_counted_as_real_per_cm": ["30i"]}}, "mechanism": "associative: the centre takes a new group, and the bond breaks afterwards", "lowest_path_found": [{"point": "the reactants' complex", "molecules": "GeSi₃H₁₁O⁺ + 4 H₂O", "free_energy_at_25_C_kJ_per_mol": {"ωB97M-V": 21.2, "PBE0-D3(BJ)": 17.3, "r²SCAN-D4": 20.9, "LC-ωPBE-D3(BJ)": 22.1, "ωB97M-V in C-PCM": 17.9}, "energy_without_thermal_terms_by_ωB97M-V_kJ_per_mol": -44.5, "centre": "Ge2", "centre's_charge": 0.27, "centre's_neighbours": [{"atoms": "Ge2–O5", "group": "OH₂, which leaves", "length_ang": 1.928, "bond_order": 0.6, "charge": -0.69, "hydrogen_bonds_accepted": 0}, {"atoms": "Ge2–Si1", "group": "SiH₃", "length_ang": 2.404, "bond_order": 0.97, "charge": 0.45, "angle_from_the_leaving_atom": 105}, {"atoms": "Ge2–Si3", "group": "SiH₃", "length_ang": 2.403, "bond_order": 0.97, "charge": 0.47, "angle_from_the_leaving_atom": 102}, {"atoms": "Ge2–Si4", "group": "SiH₃", "length_ang": 2.401, "bond_order": 0.97, "charge": 0.47, "angle_from_the_leaving_atom": 101}]}, {"point": "saddle 1", "what": "Between the two ends of its descents, Ge2–O9 forms and H25 moves from O8 to O5.", "unstable_mode_per_cm": "338i", "that_mode_mostly_changes": ["O5–H25", "O8–H25"], "free_energy_at_25_C_kJ_per_mol": {"ωB97M-V": 35.1, "PBE0-D3(BJ)": 35.8, "r²SCAN-D4": 34.9, "LC-ωPBE-D3(BJ)": 36.1, "ωB97M-V in C-PCM": 34.9}, "energy_without_thermal_terms_by_ωB97M-V_kJ_per_mol": -22.6, "centre": "Ge2", "centre's_charge": 0.28, "centre's_neighbours": [{"atoms": "Ge2–O5", "group": "OH, which leaves", "length_ang": 1.919, "bond_order": 0.61, "charge": -0.75, "hydrogen_bonds_accepted": 1}, {"atoms": "Ge2–Si1", "group": "SiH₃", "length_ang": 2.397, "bond_order": 0.97, "charge": 0.46, "angle_from_the_leaving_atom": 99}, {"atoms": "Ge2–Si3", "group": "SiH₃", "length_ang": 2.407, "bond_order": 0.97, "charge": 0.45, "angle_from_the_leaving_atom": 103}, {"atoms": "Ge2–Si4", "group": "SiH₃", "length_ang": 2.4, "bond_order": 0.96, "charge": 0.46, "angle_from_the_leaving_atom": 104}], "other_changing_bonds": [{"atoms": "O5–H25", "length_ang": 1.262, "bond_order": 0.37}, {"atoms": "O8–H25", "length_ang": 1.156, "bond_order": 0.47}]}, {"point": "intermediate 1", "what": "an adduct", "molecules": "GeSi₃H₁₃O₂⁺ + 3 H₂O", "free_energy_at_25_C_kJ_per_mol": {"ωB97M-V": 16.0, "PBE0-D3(BJ)": 23.4, "r²SCAN-D4": 25.7, "LC-ωPBE-D3(BJ)": 19.2, "ωB97M-V in C-PCM": 15.0}, "energy_without_thermal_terms_by_ωB97M-V_kJ_per_mol": -44.2, "centre": "Ge2", "centre's_charge": 0.25, "centre's_neighbours": [{"atoms": "Ge2–O5", "group": "OH₂, which leaves", "length_ang": 2.492, "bond_order": 0.17, "charge": -0.75, "hydrogen_bonds_accepted": 0}, {"atoms": "Ge2–Si1", "group": "SiH₃", "length_ang": 2.396, "bond_order": 0.97, "charge": 0.47, "angle_from_the_leaving_atom": 81}, {"atoms": "Ge2–Si3", "group": "SiH₃", "length_ang": 2.4, "bond_order": 0.97, "charge": 0.47, "angle_from_the_leaving_atom": 85}, {"atoms": "Ge2–Si4", "group": "SiH₃", "length_ang": 2.396, "bond_order": 0.97, "charge": 0.47, "angle_from_the_leaving_atom": 84}, {"atoms": "Ge2–O7", "group": "OH₂", "length_ang": 2.046, "bond_order": 0.45, "charge": -0.7, "hydrogen_bonds_accepted": 0, "angle_from_the_leaving_atom": 180}], "imaginary_modes_counted_as_real_per_cm": ["138i"]}, {"point": "saddle 2", "what": "Between the two ends of its descents, Ge2–O5 breaks and H27 moves from O9 to O6.", "unstable_mode_per_cm": "478i", "that_mode_mostly_changes": ["O9–H27", "O6–H27"], "free_energy_at_25_C_kJ_per_mol": {"ωB97M-V": 31.4, "PBE0-D3(BJ)": 32.8, "r²SCAN-D4": 31.4, "LC-ωPBE-D3(BJ)": 31.7, "ωB97M-V in C-PCM": 32.2}, "energy_without_thermal_terms_by_ωB97M-V_kJ_per_mol": -27.4, "centre": "Ge2", "centre's_charge": 0.27, "centre's_neighbours": [{"atoms": "Ge2–O5", "group": "OH₂, which leaves", "length_ang": 2.731, "bond_order": 0.09, "charge": -0.76, "hydrogen_bonds_accepted": 0}, {"atoms": "Ge2–Si1", "group": "SiH₃", "length_ang": 2.398, "bond_order": 0.97, "charge": 0.46, "angle_from_the_leaving_atom": 79}, {"atoms": "Ge2–Si3", "group": "SiH₃", "length_ang": 2.401, "bond_order": 0.97, "charge": 0.46, "angle_from_the_leaving_atom": 79}, {"atoms": "Ge2–Si4", "group": "SiH₃", "length_ang": 2.4, "bond_order": 0.97, "charge": 0.46, "angle_from_the_leaving_atom": 78}, {"atoms": "Ge2–O9", "group": "OH", "length_ang": 1.955, "bond_order": 0.55, "charge": -0.72, "hydrogen_bonds_accepted": 2, "angle_from_the_leaving_atom": 177}], "other_changing_bonds": [{"atoms": "O6–H27", "length_ang": 1.175, "bond_order": 0.45}, {"atoms": "O9–H27", "length_ang": 1.243, "bond_order": 0.39}]}, {"point": "the products' complex", "molecules": "GeSi₃H₁₁O⁺ + 4 H₂O", "free_energy_at_25_C_kJ_per_mol": {"ωB97M-V": 19.6, "PBE0-D3(BJ)": 15.3, "r²SCAN-D4": 19.3, "LC-ωPBE-D3(BJ)": 20.2, "ωB97M-V in C-PCM": 18.1}, "energy_without_thermal_terms_by_ωB97M-V_kJ_per_mol": -45.8, "centre": "Ge2", "centre's_charge": 0.27, "centre's_neighbours": [{"atoms": "Ge2–O5", "group": "OH₂, which leaves", "length_ang": 4.925, "bond_order": 0, "charge": -0.78, "hydrogen_bonds_accepted": 1}, {"atoms": "Ge2–Si1", "group": "SiH₃", "length_ang": 2.403, "bond_order": 0.97, "charge": 0.47}, {"atoms": "Ge2–Si3", "group": "SiH₃", "length_ang": 2.401, "bond_order": 0.97, "charge": 0.47}, {"atoms": "Ge2–Si4", "group": "SiH₃", "length_ang": 2.405, "bond_order": 0.97, "charge": 0.45}, {"atoms": "Ge2–O7", "group": "OH₂", "length_ang": 1.929, "bond_order": 0.6, "charge": -0.69, "hydrogen_bonds_accepted": 0}]}], "barrier": {"at_25_C_kJ_per_mol": {"ωB97M-V": 35.1, "PBE0-D3(BJ)": 35.8, "r²SCAN-D4": 34.9, "ωB97M-V in C-PCM": 34.9}, "range_over_the_methods_kJ_per_mol": 1.2, "that_range_as_percent_of_ωB97M-V's_barrier": 3, "by_ωB97M-V_it_runs": "from the separate reactants to saddle 1", "its_parts_by_ωB97M-V_kJ_per_mol": {"energy_in_a_vacuum": -61.3, "the_continuum": 38.7, "zero_point_energy": 2.1, "thermal_enthalpy": -1.6, "minus_T_times_entropy": 57.2}, "the_same_rise_by_the_structures'_B3LYP-D4_kJ_per_mol": 35.8}, "rates": [{"celsius": 25, "barrier_by_ωB97M-V_kJ_per_mol": 35.1, "log10_of_the_rate_per_second_with_1_mol_per_L_of_etchant": {"ωB97M-V": 6.6, "PBE0-D3(BJ)": 6.5, "r²SCAN-D4": 6.7, "LC-ωPBE-D3(BJ)": 6.5, "ωB97M-V in C-PCM": 6.7}, "log10_of_the_dilute_rate_constant_from_the_separate_reactants_by_ωB97M-V_L_per_mol_s": 6.6}, {"celsius": 80, "barrier_by_ωB97M-V_kJ_per_mol": 45.4, "log10_of_the_rate_per_second_with_1_mol_per_L_of_etchant": {"ωB97M-V": 6.1, "PBE0-D3(BJ)": 6.0, "r²SCAN-D4": 6.2, "LC-ωPBE-D3(BJ)": 6.0, "ωB97M-V in C-PCM": 6.2}}, {"celsius": 160, "barrier_by_ωB97M-V_kJ_per_mol": 60.2, "log10_of_the_rate_per_second_with_1_mol_per_L_of_etchant": {"ωB97M-V": 5.7, "PBE0-D3(BJ)": 5.6, "r²SCAN-D4": 5.7, "LC-ωPBE-D3(BJ)": 5.6, "ωB97M-V in C-PCM": 5.7}}], "starts_in_the_search": 10968, "doubts": ["Some of these results are doubtful; see the notes after them."], "series": ["Ge–OH, with H or SiH₃ on the centre, in which what changes is the number of SiH₃ groups on the centre", "Ge(SiH₃)₃–OH with each etchant"], "structures_ang": {"the separate cluster": ["O 1.787 0.954 -0.810", "Ge 0.280 0.121 -0.129", "Si 0.754 -2.191 -0.544", "Si 0.159 0.656 2.212", "Si -1.613 0.937 -1.366", "H 1.730 1.917 -0.717", "H 2.006 -2.586 0.151", "H -0.370 -3.017 -0.034", "H 0.911 -2.425 -2.002", "H 1.381 0.179 2.909", "H 0.044 2.127 2.390", "H -1.032 0.000 2.812", "H -1.741 2.407 -1.185", "H -2.851 0.278 -0.875", "H -1.443 0.642 -2.812"], "the reactants' complex": ["Si 2.022 -0.704 0.556", "Ge 0.096 0.181 1.692", "Si 0.254 2.484 2.358", "Si -0.914 -1.276 3.311", "O -1.279 0.252 0.342", "O -1.636 -1.970 -0.820", "O -0.842 2.016 -1.442", "O 0.179 -1.906 -2.798", "O 0.959 0.752 -3.075", "H 1.712 -2.052 0.022", "H 3.128 -0.792 1.542", "H 2.407 0.206 -0.551", "H 0.843 3.290 1.261", "H -1.100 2.988 2.691", "H 1.129 2.542 3.555", "H -2.184 -0.674 3.787", "H 0.034 -1.426 4.442", "H -1.180 -2.597 2.692", "H -1.129 0.964 -0.389", "H -2.514 -2.049 -1.226", "H -0.985 -1.979 -1.575", "H -1.461 -0.651 -0.136", "H -1.635 2.240 -1.954", "H -0.211 1.613 -2.089", "H 0.965 -2.420 -2.556", "H 0.500 -0.981 -2.905", "H 1.857 0.904 -2.736", "H 0.986 1.045 -4.000"], "saddle 1": ["Si -0.300 1.899 -0.857", "Ge -1.354 -0.192 -0.344", "Si -3.751 -0.013 -0.457", "Si -0.641 -1.647 1.427", "O -0.913 -1.160 -1.941", "O 2.438 0.938 1.721", "O 2.820 -0.994 -0.241", "O 1.458 -1.260 -2.406", "O -0.282 1.378 2.340", "H 1.131 1.929 -0.482", "H -1.038 2.991 -0.179", "H -0.418 2.082 -2.329", "H -4.223 0.734 0.737", "H -4.147 0.717 -1.688", "H -4.363 -1.366 -0.467", "H -1.573 -1.505 2.572", "H 0.749 -1.395 1.864", "H -0.741 -3.033 0.895", "H -1.303 -2.049 -1.985", "H 2.656 -0.281 0.422", "H 2.856 1.773 1.455", "H 2.932 0.656 2.508", "H 3.769 -0.950 -0.438", "H 1.985 -1.096 -1.543", "H 0.322 -1.233 -2.193", "H 1.678 -0.540 -3.021", "H 0.681 1.289 2.173", "H -0.427 2.328 2.457"], "intermediate 1": ["Si 0.377 -0.844 2.240", "Ge 0.012 -0.072 0.001", "Si -2.248 0.060 -0.796", "Si 1.766 -0.233 -1.623", "O -0.208 -2.523 -0.391", "O -1.055 -2.899 -2.935", "O 0.192 1.940 0.329", "O 2.643 2.519 1.094", "O -1.517 2.772 2.151", "H -0.887 -1.401 2.782", "H 1.420 -1.900 2.233", "H 0.822 0.290 3.089", "H -2.924 1.191 -0.112", "H -2.249 0.300 -2.261", "H -2.961 -1.204 -0.497", "H 2.362 1.105 -1.864", "H 1.193 -0.758 -2.887", "H 2.811 -1.164 -1.129", "H -0.512 -2.725 -1.314", "H 0.589 -3.058 -0.256", "H -0.720 -2.153 -3.459", "H -2.020 -2.846 -3.022", "H 1.120 2.197 0.623", "H -0.445 2.284 1.030", "H 3.267 2.444 0.353", "H 2.945 1.859 1.739", "H -2.408 2.494 1.882", "H -1.364 2.323 2.998"], "saddle 2": ["Si -2.716 -0.761 0.809", "Ge -0.726 0.531 0.462", "Si -0.983 2.912 0.294", "Si 1.241 -0.228 1.609", "O -1.288 1.162 3.059", "O 1.965 0.597 -2.155", "O 2.905 -1.807 -2.272", "O 0.429 -2.705 -1.542", "O -0.249 0.040 -1.368", "H -2.474 -1.761 1.879", "H -3.829 0.133 1.211", "H -3.078 -1.464 -0.449", "H -2.204 3.342 1.019", "H 0.201 3.590 0.879", "H -1.103 3.284 -1.139", "H 0.840 -1.140 2.709", "H 1.965 0.937 2.174", "H 2.129 -0.952 0.666", "H -2.115 1.645 3.211", "H -1.308 0.439 3.706", "H 1.949 0.997 -3.041", "H 2.420 -0.316 -2.237", "H 2.079 -2.262 -1.965", "H 3.568 -1.979 -1.585", "H 0.072 -1.795 -1.453", "H 0.369 -3.085 -0.652", "H 0.867 0.374 -1.803", "H -0.926 0.273 -2.026"], "the products' complex": ["Si 1.540 0.911 2.962", "Ge 1.309 0.861 0.572", "Si 2.274 2.730 -0.586", "Si 1.663 -1.286 -0.451", "O -1.756 -1.350 -2.587", "O -2.061 -2.614 -0.121", "O -0.577 1.210 0.359", "O -1.313 1.247 -2.062", "O -2.070 -0.466 1.577", "H 1.182 2.259 3.468", "H 0.646 -0.110 3.562", "H 2.955 0.603 3.287", "H 1.747 3.988 -0.004", "H 3.744 2.660 -0.405", "H 1.937 2.656 -2.029", "H 1.282 -1.227 -1.882", "H 0.854 -2.314 0.248", "H 3.106 -1.612 -0.324", "H -1.844 -1.832 -1.733", "H -2.850 -3.179 -0.085", "H -1.316 -3.210 0.065", "H -0.970 -1.730 -3.009", "H -1.186 0.543 0.857", "H -0.904 1.252 -0.626", "H -2.143 1.728 -2.207", "H -1.505 0.295 -2.293", "H -1.665 -0.723 2.421", "H -2.081 -1.288 1.026"]}, "notes_on_the_results": {"doubts": ["For intermediate 1: a further imaginary mode of 138i cm⁻¹ remained, though it was pushed along that mode and relaxed again."]}, "run_times": ["search by a learned potential (OrbMol-v2) plus a model of solvation (28 atoms): 809 s on 32 vCPUs (Intel Xeon).", "convergence of saddles, with the descents to their ends, by B3LYP-D4 in C-PCM water, in PySCF, 2 runs (28 atoms): 812 to 886 s each on 8 vCPUs (AMD EPYC, Intel Xeon).", "relaxation of the lowest candidates by B3LYP-D4 in C-PCM water, in PySCF, 4 runs (28 atoms): 166 to 595 s each on 8 vCPUs (AMD EPYC, Intel Xeon).", "vibrations by B3LYP-D4 in C-PCM water, in PySCF, 5 runs (28 atoms): 516 to 600 s each on 32 vCPUs (AMD EPYC, Intel Xeon).", "search by a learned potential (OrbMol-v2) plus a model of solvation, 2 runs (13 to 15 atoms): 30 to 310 s each on 16 vCPUs (AMD EPYC).", "relaxation of the lowest candidates by B3LYP-D4 in C-PCM water, in PySCF, 3 runs (3 to 15 atoms): 17 to 122 s each on 4 vCPUs (AMD EPYC).", "vibrations by B3LYP-D4 in C-PCM water, in PySCF (15 atoms): 193 s on 16 vCPUs (AMD EPYC).", "vibrations by B3LYP-D4 in C-PCM water, in PySCF, 2 runs (3 to 13 atoms): 7 to 149 s each on 4 vCPUs (AMD EPYC, Intel Xeon).", "search by a learned potential (OrbMol-v2) plus a model of solvation (3 atoms): 10 s on 4 vCPUs (AMD EPYC).", "def2-TZVPD single points in PySCF, in four functionals in SMD water, and in ωB97M-V also in C-PCM and a vacuum, 8 runs (3 to 28 atoms): 18 to 1,345 s each on 4 vCPUs (AMD EPYC)."]}